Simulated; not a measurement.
{"material": "Fm-3m Co(100) on P-3m1 Hf₂N₂S(01-11)", "family": "metals on semiconductors and insulators", "design": {"substrate": "Hf2N2S", "film": "Co Fm-3m", "fit": 1}, "method": "One abrupt interface between two stoichiometric slabs in vacuum, at 0 K, with the film strained to the substrate. Indices are on the axes of each space group's standard setting. Each crystal was relaxed beforehand in r²SCAN+rVV10 in VASP. The learned potential PET-MAD ranked its faces and endings, and with D3 chose the arrangement, and but for magnetic metals and some other magnets set the film's thinning and inner displacements and each slab's far face, which DFT holds as they are. r²SCAN+rVV10 in our DFT code (PAW, 480 eV, dipole correction) relaxed up to 6 Å on each side of the interface, and the same atoms of each slab alone, for up to three pairs of endings. The values are those of the pair with the highest work of separation less the cost of its two cuts, which is the potential's less what the bare slabs gain in DFT. Band edges are those of the unstrained bulk crystals in HSE06, plus any spin–orbit shift from r²SCAN in VASP, lined up by the atoms' potentials in each slab's middle, and followed to the interface along any field there.", "check_against_measurements": {"summary": "The barriers were compared with published measurements on 249 pairs, whatever face was measured and with a pair's two barriers related by its measured gap, and were 0.45 eV off for electrons and 0.53 for holes (root mean square), with the largest misses on wide gaps. Their differences between two substrates under one metal beat predicting none, though for electrons only narrowly without the gaps of over 5 eV, but those between two metals on one substrate didn't: they were 0.44 eV off against 0.38, though 70% of those measured at 0.2 eV or more had the right sign. The works were compared with those of 62 pairs, mostly from liquid drops on ceramics or glass and then raised by 28% (the median by which the solid metals' calculated surface energies exceed their liquids' measured surface tensions), and were 0.76 J/m² too high on average, most of all on nitrides, SiC and diamond, and their differences were worse than predicting none (1.04 against 0.54 J/m²). The dipole is unchecked. Where two metals' barriers were calculated to differ by 0.65 eV or more, the measured difference was typically a third of that, so a ranking of metals is the calculation's, and may not hold in real contacts. The 25 electron barriers that were calculated at 0.6 eV or less, with 1.5 eV or more for holes, were 0.5 eV too low on average. About a fifth of the library was added after this comparison: most of its magnets, ordered alloys and semimetals, every crystal of over 24 atoms, and those with Pr, Nd or a noble gas. Eleven electron barriers with those metals, seven of them Cr's, were then 0.77 eV off, or 0.43 without Cr on BN, which was 2.2 eV too low. Three more were stopped unfinished.", "properties": {"electron barrier": {"bar": "missed, with an error in a change of substrate of 0.63 eV, against a bar of 0.40 and 1.31 for predicting no change", "least_change_taken_as_resolved": "0.65 eV"}, "hole barrier": {"bar": "missed, with an error in a change of substrate of 0.80 eV, against a bar of 0.40 and 1.71 for predicting no change", "least_change_taken_as_resolved": "0.8 eV"}}, "failed": {"a barrier's change between two metals on one substrate": "an error of 0.44 eV, against a bar of 0.40 and 0.38 for predicting no change", "work of separation": "an error in a change of 1.04 J/m², against a bar of 0.45 and 0.54 for predicting no change"}}, "warnings": ["Nothing tests how far the two crystals would react in time, or whether this interface could be grown. Other faces, endings or oxygen contents can give very different values."], "caution": "Some of these results are doubtful; see the notes after them.", "substrate": {"formula": "Hf2N2S", "space_group": "P-3m1", "lattice_lengths_A": [3.571, 3.571, 6.394], "face": "(01-11)", "cells_in_the_ending": 1, "outer_planes_before_relaxing": "N, Hf₂S at 0.8 Å, N at 1.7 Å, N at 2.8 Å", "on_the_relaxed_bare_face": "each element's outermost atom lies at a depth of 0.0 Å for N, 0.6 Å for S and 0.7 Å for Hf", "hse06_gap_eV": 1.75, "r2scan_rvv10_gap_without_spin_orbit_coupling_eV": 1.18, "spin_orbit_coupling_included": true, "bare_ionisation_energy_eV": 5.6, "bare_electron_affinity_eV": 3.85}, "film": {"formula": "Co", "space_group": "Fm-3m", "lattice_lengths_A": [3.502, 3.502, 3.502], "face": "(100)", "cells_in_the_ending": 1, "outer_planes_before_relaxing": "Co, Co at 1.8 Å", "note": "The lattice lengths are the unstrained crystal's, and the bare levels the strained film's.", "bare_work_function_eV": 4.42}, "fit": "8 cells of Co(100) on 2 of Hf₂N₂S(01-11), with [001] along [2-1-10], in 50.7 Å² and 136 atoms; the film is strained by +2.0% and +1.4% in the plane and −1.8% along its normal", "values": {"electron_barrier_eV": 0.35, "hole_barrier_eV": 1.4, "work_of_separation_J_per_m2": 2.12, "shortest_distance_across_A": 2.0, "interface_dipole_eV": 0.23}, "standard_errors": {}, "definitions": {"electron_barrier_eV": "The substrate's conduction edge less the Fermi level.", "hole_barrier_eV": "The Fermi level less the substrate's valence edge.", "work_of_separation_J_per_m2": "The energy to part the interface into two relaxed slabs, with the film still strained.", "shortest_distance_across_A": "The shortest distance between an atom of the substrate and one of the film.", "interface_dipole_eV": "How far joining raises the film's levels against the substrate's, from where a common vacuum level puts them."}, "search": ["the learned potential PET-MAD, with D3's dispersion, relaxed 32 placings, and has a work of separation of 2.81 J/m² for this one", "Hf₂N₂S ends, before relaxing and in one cell of its face, in N, Hf₂S at 0.8 Å, N at 1.7 Å, N at 2.8 Å", "the potential has no spin, and was given Ni in place of Co", "in the search, ferromagnetic Co kept its bulk's structure throughout"], "other_endings": [], "bonding": "shortest distance across 2.00 Å (Co–N, the film's atom first); contacts within 1.17 times their covalent radii and 0.7 Å of both atoms' shortest: Co–N 7.9 per nm² at 2.00–2.05 Å, Co–S 7.9 per nm² at 2.45–2.55 Å, Co–Hf 11.8 per nm² at 2.66–3.03 Å", "structure": {"cell_A": [[3.571, 0.0, 0.0], [0.0, 14.205, 0.0], [0.0, 0.0, 46.08]], "symbols": "N Hf S Hf N N Hf S Hf N N Hf S Hf N N Hf S Hf N N Hf S Hf N N Hf S Hf N N Hf S Hf N N Hf S Hf N N Hf S Hf N N Hf S Hf N N Hf S Hf N N Hf S Hf N N Hf S Hf N N Hf S Hf N N Hf S Hf N N Hf S Hf N Co Co Co Co Co Co Co Co Co Co Co Co Co Co Co Co Co Co Co Co Co Co Co Co Co Co Co Co Co Co Co Co Co Co Co Co Co Co Co Co Co Co Co Co Co Co Co Co Co Co Co Co Co Co Co Co", "substrate_atoms": 80, "positions_from_the_learned_potential_A": [[3.56, 5.53, 6.58], [1.78, 4.67, 7.25], [0.0, 2.26, 7.21], [1.78, 0.23, 7.6], [1.78, 6.5, 8.33], [1.79, 4.0, 9.27], [0.0, 3.12, 10.0], [1.78, 1.0, 10.18], [1.79, 5.91, 10.31], [0.0, 5.05, 10.99], [3.57, 2.63, 12.09], [1.79, 1.78, 12.83], [1.79, 6.73, 12.93], [3.57, 4.58, 13.03], [1.79, 3.73, 13.77], [1.79, 1.28, 14.88], [0.0, 0.44, 15.61], [3.57, 5.39, 15.71], [1.79, 3.23, 15.82], [0.0, 2.38, 16.55], [1.79, 7.04, 17.66], [0.0, 6.19, 18.39], [1.79, 4.04, 18.5], [3.57, 1.89, 18.6], [1.79, 1.04, 19.34], [3.57, 5.69, 20.44], [1.79, 4.84, 21.18], [0.0, 2.69, 21.28], [1.79, 0.54, 21.39], [1.79, 6.79, 22.12], [1.78, 4.36, 23.23], [3.56, 3.5, 23.95], [1.75, 1.32, 24.11], [1.79, 6.31, 24.15], [0.0, 5.48, 24.9], [3.49, 2.98, 25.97], [1.7, 2.12, 26.77], [3.5, 0.08, 27.17], [3.48, 4.88, 26.91], [1.73, 4.02, 27.72], [1.78, 12.63, 6.58], [3.57, 11.77, 7.25], [1.79, 9.37, 7.21], [3.56, 7.33, 7.6], [3.56, 13.6, 8.33], [0.0, 11.1, 9.27], [1.79, 10.23, 10.0], [3.57, 8.1, 10.18], [0.0, 13.02, 10.31], [1.79, 12.16, 10.99], [1.79, 9.73, 12.09], [0.0, 8.88, 12.83], [0.0, 13.83, 12.93], [1.79, 11.68, 13.03], [0.0, 10.83, 13.77], [3.57, 8.39, 14.88], [1.79, 7.54, 15.61], [1.79, 12.49, 15.71], [3.57, 10.34, 15.82], [1.79, 9.49, 16.55], [3.57, 14.14, 17.66], [1.79, 13.29, 18.39], [3.57, 11.14, 18.5], [1.79, 8.99, 18.6], [0.0, 8.14, 19.34], [1.79, 12.8, 20.44], [0.0, 11.95, 21.18], [1.79, 9.8, 21.28], [3.57, 7.64, 21.39], [0.0, 13.9, 22.12], [0.01, 11.46, 23.23], [1.8, 10.6, 23.95], [0.03, 8.42, 24.11], [0.0, 13.41, 24.15], [1.79, 12.58, 24.9], [1.86, 10.08, 25.97], [0.09, 9.23, 26.77], [1.86, 7.18, 27.17], [1.88, 11.98, 26.91], [0.06, 11.12, 27.72], [0.89, 1.32, 39.5], [2.68, 1.32, 37.78], [0.89, 1.32, 36.06], [2.68, 1.32, 34.35], [0.89, 1.32, 32.63], [2.68, 1.32, 30.91], [0.89, 1.32, 29.19], [0.89, 4.87, 39.5], [2.68, 4.87, 37.78], [0.89, 4.87, 36.06], [2.68, 4.87, 34.35], [0.89, 4.87, 32.63], [2.68, 4.87, 30.91], [0.89, 4.87, 29.19], [2.68, 3.09, 39.5], [0.89, 3.09, 37.78], [2.68, 3.09, 36.06], [0.89, 3.09, 34.35], [2.68, 3.09, 32.63], [0.89, 3.09, 30.91], [2.68, 3.09, 29.19], [0.89, 8.42, 39.5], [2.68, 8.42, 37.78], [0.89, 8.42, 36.06], [2.68, 8.42, 34.35], [0.89, 8.42, 32.63], [2.68, 8.42, 30.91], [0.89, 8.42, 29.19], [2.68, 6.64, 39.5], [0.89, 6.64, 37.78], [2.68, 6.64, 36.06], [0.89, 6.64, 34.35], [2.68, 6.64, 32.63], [0.89, 6.64, 30.91], [2.68, 6.64, 29.19], [0.89, 11.97, 39.5], [2.68, 11.97, 37.78], [0.89, 11.97, 36.06], [2.68, 11.97, 34.35], [0.89, 11.97, 32.63], [2.68, 11.97, 30.91], [0.89, 11.97, 29.19], [2.68, 10.2, 39.5], [0.89, 10.2, 37.78], [2.68, 10.2, 36.06], [0.89, 10.2, 34.35], [2.68, 10.2, 32.63], [0.89, 10.2, 30.91], [2.68, 10.2, 29.19], [2.68, 13.75, 39.5], [0.89, 13.75, 37.78], [2.68, 13.75, 36.06], [0.89, 13.75, 34.35], [2.68, 13.75, 32.63], [0.89, 13.75, 30.91], [2.68, 13.75, 29.19]], "relaxed_positions_A": [[3.56, 5.53, 6.58], [1.78, 4.67, 7.25], [0.0, 2.26, 7.21], [1.78, 0.23, 7.6], [1.78, 6.5, 8.33], [1.79, 4.0, 9.27], [0.0, 3.12, 10.0], [1.78, 1.0, 10.18], [1.79, 5.91, 10.31], [0.0, 5.05, 10.99], [3.57, 2.63, 12.09], [1.79, 1.78, 12.83], [1.79, 6.73, 12.93], [3.57, 4.58, 13.03], [1.79, 3.73, 13.77], [1.79, 1.28, 14.88], [0.0, 0.44, 15.61], [3.57, 5.39, 15.71], [1.79, 3.23, 15.82], [0.0, 2.38, 16.55], [1.79, 7.04, 17.66], [0.0, 6.19, 18.39], [1.79, 4.04, 18.5], [3.57, 1.89, 18.6], [1.79, 1.04, 19.34], [3.57, 5.69, 20.44], [1.79, 4.84, 21.18], [0.0, 2.69, 21.28], [1.79, 0.54, 21.39], [1.79, 6.79, 22.12], [1.77, 4.36, 23.22], [3.55, 3.52, 23.94], [1.76, 1.34, 24.08], [1.78, 6.31, 24.16], [-0.01, 5.49, 24.89], [3.51, 3.0, 25.95], [1.72, 2.18, 26.75], [3.52, 0.09, 27.07], [3.51, 4.9, 26.92], [1.73, 4.09, 27.69], [1.78, 12.63, 6.58], [3.57, 11.77, 7.25], [1.79, 9.37, 7.21], [3.56, 7.33, 7.6], [3.56, 13.6, 8.33], [0.0, 11.1, 9.27], [1.79, 10.23, 10.0], [3.57, 8.1, 10.18], [0.0, 13.02, 10.31], [1.79, 12.16, 10.99], [1.79, 9.73, 12.09], [0.0, 8.88, 12.83], [0.0, 13.83, 12.93], [1.79, 11.68, 13.03], [0.0, 10.83, 13.77], [3.57, 8.39, 14.88], [1.79, 7.54, 15.61], [1.79, 12.49, 15.71], [3.57, 10.34, 15.82], [1.79, 9.49, 16.55], [3.57, 14.14, 17.66], [1.79, 13.29, 18.39], [3.57, 11.14, 18.5], [1.79, 8.99, 18.6], [0.0, 8.14, 19.34], [1.79, 12.8, 20.44], [0.0, 11.95, 21.18], [1.79, 9.8, 21.28], [3.57, 7.64, 21.39], [0.0, 13.9, 22.12], [0.01, 11.46, 23.22], [1.8, 10.62, 23.94], [0.03, 8.45, 24.08], [0.01, 13.42, 24.16], [1.79, 12.59, 24.89], [1.84, 10.1, 25.95], [0.07, 9.29, 26.75], [1.84, 7.19, 27.07], [1.85, 12.0, 26.92], [0.05, 11.19, 27.69], [0.89, 1.29, 39.53], [2.68, 1.29, 37.82], [0.89, 1.29, 36.1], [2.68, 1.29, 34.38], [0.88, 1.29, 32.67], [2.62, 1.3, 30.92], [0.79, 1.22, 29.2], [0.89, 4.84, 39.53], [2.68, 4.84, 37.82], [0.89, 4.84, 36.1], [2.68, 4.84, 34.38], [0.91, 4.83, 32.66], [2.72, 4.86, 30.98], [0.96, 4.83, 29.38], [2.68, 3.07, 39.53], [0.89, 3.07, 37.82], [2.68, 3.07, 36.1], [0.89, 3.07, 34.38], [2.67, 3.06, 32.66], [0.85, 3.02, 30.93], [2.6, 3.08, 29.24], [0.89, 8.39, 39.53], [2.68, 8.39, 37.82], [0.89, 8.39, 36.1], [2.68, 8.39, 34.38], [0.91, 8.39, 32.67], [2.74, 8.4, 30.92], [0.99, 8.33, 29.2], [2.68, 6.62, 39.53], [0.89, 6.62, 37.82], [2.68, 6.62, 36.1], [0.89, 6.62, 34.38], [2.69, 6.63, 32.67], [0.92, 6.62, 30.96], [2.72, 6.62, 29.29], [0.89, 11.94, 39.53], [2.68, 11.94, 37.82], [0.89, 11.94, 36.1], [2.68, 11.94, 34.38], [0.88, 11.94, 32.66], [2.64, 11.96, 30.98], [0.83, 11.93, 29.38], [2.68, 10.17, 39.53], [0.89, 10.17, 37.82], [2.68, 10.17, 36.1], [0.89, 10.17, 34.38], [2.69, 10.17, 32.66], [0.94, 10.12, 30.93], [2.76, 10.18, 29.25], [2.68, 13.72, 39.53], [0.89, 13.72, 37.82], [2.68, 13.72, 36.1], [0.89, 13.72, 34.38], [2.67, 13.74, 32.67], [0.87, 13.72, 30.96], [2.63, 13.72, 29.29]], "largest_force_eV_per_A": 0.074}, "notes_on_the_results": {"known_limit": "Against measurements of liquid metals on crystals with a gap, this method's works of separation did worse than predicting no change. They are those of ideal, clean faces, and can be many times the measured ones, above all on diamond, SiC and nitrides. "}, "run_times": ["structure search with the learned potential PET-MAD and D3 (136 atoms): 275 s on 16 vCPUs (AMD EPYC).", "r²SCAN+rVV10 potentials and edges of a bulk crystal in our DFT code (5 atoms): 5 s on 16 vCPUs (AMD EPYC).", "HSE06 band edges of a bulk crystal in our DFT code (5 atoms): 7 s on 16 vCPUs (AMD EPYC).", "r²SCAN+rVV10 relaxation of a slab in our DFT code, 3 runs (56 to 136 atoms): 68 to 2,691 s each on 16 vCPUs (AMD EPYC).", "r²SCAN+rVV10 single point of a slab in our DFT code (136 atoms): 525 s on 60 vCPUs (AMD EPYC).", "r²SCAN+rVV10 single point of a slab in our DFT code, 2 runs (56 to 80 atoms): 27 to 97 s each on 16 vCPUs (AMD EPYC)."]}